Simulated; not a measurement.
{"series": "Fe clusters on Ru(0001), with a full layer of H in fcc hollows", "what_changes": "the number of atoms", "about": "These values are gathered from the members' own records, and the series may have further members that aren't given here. A pair of members is compared in the methods that have both. The methods disagree on it if two put it in opposite orders, each by more than any stated margin, and it's otherwise too close to tell if one is within that margin. Signs are counted likewise. A percentage is null where the mean size is within the margin. Agreement between methods doesn't show that they're right.", "quantities": [{"quantity": "energy per atom over the bulk metal, in eV", "methods_and_checks": ["Slab DFT in our DFT code, on the lowest flat and heaped clusters that a search with learned potentials and DFT found. Each semilocal method relaxed those, and any hybrid's or VASP's values are single points. A positive binding is a gain. One that breaks or much stretches a bond of the slab counts as reacted, and is used only where no other was found, or where most clusters react. A cluster is heaped if an atom sits on top of others, or stands over 1.2 Å above one and clearly further from the slab, so an upright one counts. Any other is called flat, and can be tilted, puckered or even three-dimensional. Either may be a saddle. This method missed our own marks against measurements. In r²SCAN+rVV10, dimers' binding on metals had a median error of 47% (0.09 eV; always guessing the measured median gives 34%), too strong in 6 of 14, with the right sign in 10 of 11 changes over 0.1 eV. Lone atoms' binding, nearly all on metals, had a median error of 26% (0.53 eV; always guessing the measured median gives 15%), too strong in 21 of 26, with the right sign in 48 of 62 changes over 0.1 eV. Whether the flat cluster of six is the lower gave the observed wetting in 50 of 59 pairs, and wrongly said 'wets' in 9 and 'does not wet' in 0, while guessing that metals alone are wetted gets 50. No nitride, silica or passivated face was among these. The search can miss a form's lowest cluster, and the slab, its mesh or a sheet's cell can be too small. A search of twice the effort from another seed, on 25 random pairs whose surface mostly stays intact, ended over 0.1 eV lower for 8 of 129 structures and as much higher for 1 (by at most 1.2 eV, or 11% of that one's binding against free atoms). It found 6 forms that the first hadn't, and missed 3. With a denser mesh (and a metal one layer thicker) or a wider sheet, the binding per atom of 12 clusters of four against free atoms moved by at most 0.09 eV (2%). Heaped less flat moved by at most 0.11 eV (10% of its mean size), but for one case whose new search missed the lowest heap, by 2.0 eV."], "members": [{"member": "2 atoms", "note": "The surface reacts, and a lower structure may well have been missed.", "r²SCAN+rVV10": 1.02, "RPBE": 0.96}, {"member": "3 atoms", "note": "The surface reacts, and a lower structure may well have been missed.", "r²SCAN+rVV10": 0.84, "RPBE": 0.78}], "agreement": {"margin": 0.04, "RPBE against r²SCAN+rVV10": {"on_each_member's_sign": {"agree": 2, "disagree": 0}, "on_each_pair's_order": {"agree": 1, "disagree": 0}, "mean_difference": -0.06, "mean_absolute_difference_as_percent_of_the_mean_size": 6.5, "mean_absolute_difference_in_changes_between_members_as_percent_of_their_mean_size": 0.0}}}]}